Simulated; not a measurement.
{"material": "R-3m Ba₂NF(10-14) on Fm-3m GeTe(110)", "family": "junctions of semiconductors and insulators", "design": {"substrate": "GeTe Fm-3m", "film": "Ba2NF", "fit": 1}, "method": "One abrupt interface between two stoichiometric slabs in vacuum, at 0 K, with the film strained to the substrate. Indices are on the axes of each space group's standard setting. Each crystal was relaxed beforehand in r²SCAN+rVV10 in VASP. The learned potential PET-MAD ranked its faces and endings, and with D3 chose the arrangement, and but for magnetic metals and some other magnets set the film's thinning and inner displacements and each slab's far face, which DFT holds as they are. r²SCAN+rVV10 in our DFT code (PAW, 480 eV, dipole correction) relaxed up to 6 Å on each side of the interface, and the same atoms of each slab alone, for up to three pairs of endings. The values are those of the pair with the highest work of separation less the cost of its two cuts, which is the potential's less what the bare slabs gain in DFT. Band edges are those of the unstrained bulk crystals in HSE06, plus any spin–orbit shift from r²SCAN in VASP, lined up by the atoms' potentials in each slab's middle, and followed to the interface along any field there.", "check_against_measurements": {"summary": "The valence offsets were compared with published measurements on 103 pairs, whatever face was measured, and the conduction offsets on 40, many of them derived from measured gaps. They were 0.91 and 0.93 eV off (root mean square). Half of the valence offsets were within 0.38 eV, but 19 missed by over 1 eV, and the worst by 3.9 eV. Sorted afterwards, those with a face that is said to be made neutral by a partly filled plane, or with a warning of a field, did no better than predicting no change, and those with a gap of over 6 eV were about 1.2 eV off. The work and the dipole are unchecked. About a fifth of the library was added after this comparison: most of its magnets, ordered alloys and semimetals, every crystal of over 24 atoms, and those with Pr, Nd or a noble gas.", "properties": {"valence offset": {"bar": "missed, with a mean error in a change of 0.92 eV, against a bar of 0.35 and 1.76 for predicting no change", "least_change_taken_as_resolved": "0.95 eV"}, "conduction offset": {"bar": "missed, with a mean error in a change of 0.70 eV, against a bar of 0.35 and 1.42 for predicting no change", "least_change_taken_as_resolved": "0.95 eV"}}}, "known_limit": "Our DFT code often warns that a k-mesh, which is shifted off Γ, lacks the crystal's symmetry. For 107 bulk crystals with that warning, the HSE06 gaps were within 0.1 eV of VASP's. Its effect on the slabs is untested.", "warnings": ["Spin–orbit coupling may close or invert GeTe's gap, which these edges don't allow for, so they may be out by a few tenths of an eV.", "Nothing tests how far the two crystals would react in time, or whether this interface could be grown. Other faces, endings or oxygen contents can give very different values."], "caution": "Some of these results are doubtful; see the notes after them.", "substrate": {"formula": "GeTe", "space_group": "Fm-3m", "lattice_lengths_A": [5.945, 5.945, 5.945], "face": "(110)", "cells_in_the_ending": 1, "outer_planes_before_relaxing": "GeTe, GeTe at 2.1 Å", "on_the_relaxed_bare_face": "each element's outermost atom lies at a depth of 0.0 Å for Te and 0.3 Å for Ge", "hse06_gap_eV": 0.28, "r2scan_rvv10_gap_without_spin_orbit_coupling_eV": 0.12, "spin_orbit_coupling_included": true, "bare_ionisation_energy_eV": 4.58, "bare_electron_affinity_eV": 4.3}, "film": {"formula": "Ba2NF", "space_group": "R-3m", "lattice_lengths_A": [3.977, 3.977, 19.709], "face": "(10-14)", "cells_in_the_ending": 1, "outer_planes_before_relaxing": "Ba₂NF, Ba₂NF at 2.9 Å", "on_the_relaxed_bare_face": "each element's outermost atom lies at a depth of 0.0 Å for Ba, 0.1 Å for F and 0.3 Å for N", "note": "The lattice lengths are the unstrained crystal's, and the bare levels the strained film's.", "hse06_gap_eV": 1.84, "r2scan_rvv10_gap_without_spin_orbit_coupling_eV": 1.1, "spin_orbit_coupling_included": true, "bare_ionisation_energy_eV": 2.92, "bare_electron_affinity_eV": 1.09}, "fit": "3 cells of Ba₂NF(10-14) on 4 of GeTe(110), with [20-2-1] along [1-10], in 100.0 Å² and 184 atoms; the film is strained by +4.9% and −0.3% in the plane and −1.1% along its normal", "values": {"valence_offset_eV": -1.17, "conduction_offset_eV": 0.38, "work_of_separation_J_per_m2": 1.18, "shortest_distance_across_A": 1.86, "interface_dipole_eV": -2.83, "alignment": "straddling (type I), with the lower conduction edge in GeTe and the higher valence edge in GeTe"}, "standard_errors": {}, "definitions": {"valence_offset_eV": "The film's valence edge less the substrate's.", "conduction_offset_eV": "The film's conduction edge less the substrate's.", "work_of_separation_J_per_m2": "The energy to part the interface into two relaxed slabs, with the film still strained.", "shortest_distance_across_A": "The shortest distance between an atom of the substrate and one of the film.", "interface_dipole_eV": "How far joining raises the film's levels against the substrate's, from where a common vacuum level puts them."}, "search": ["the learned potential PET-MAD, with D3's dispersion, relaxed 32 placings, and has a work of separation of 1.28 J/m² for this one", "GeTe ends, before relaxing and in one cell of its face, in GeTe, GeTe at 2.1 Å", "Ba₂NF ends, before relaxing and in one cell of its face, in Ba₂NF, Ba₂NF at 2.9 Å"], "other_endings": [], "bonding": "shortest distance across 1.86 Å (N–Ge, the film's atom first); contacts within 1.17 times their covalent radii and 0.7 Å of both atoms' shortest: N–Ge 2.0 per nm² at 1.86 Å, N–Te 1.0 per nm² at 2.12 Å, Ba–Te 4.0 per nm² at 3.48–3.56 Å, Ba–Ge 3.0 per nm² at 3.81–3.89 Å", "structure": {"cell_A": [[8.407, 0.0, 0.0], [0.0, 11.889, 0.0], [0.0, 0.0, 57.6]], "symbols": "Ge Te Ge Te Ge Te Ge Te Ge Te Ge Te Ge Te Ge Te Ge Te Ge Te Ge Te Ge Te Ge Te Ge Te Ge Te Ge Te Ge Te Ge Te Ge Te Ge Te Ge Te Ge Te Ge Te Ge Te Ge Te Ge Te Ge Te Ge Te Ge Te Ge Te Ge Te Ge Te Ge Te Ge Te Ge Te Ge Te Ge Te Ge Te Ge Te Ge Te Ge Te Ge Te Ge Te Ge Te Ba N F Ba Ba N F Ba Ba N F Ba Ba N F Ba Ba N F Ba Ba N F Ba Ba N F Ba Ba N F Ba Ba N F Ba Ba N F Ba Ba N F Ba Ba N F Ba Ba N F Ba Ba N F Ba Ba N F Ba Ba N F Ba Ba N F Ba Ba N F Ba Ba N F Ba Ba N F Ba Ba N F Ba Ba N F Ba Ba N F Ba Ba N F Ba", "substrate_atoms": 88, "positions_from_the_learned_potential_A": [[0.0, 0.17, 7.3], [0.0, 2.89, 7.0], [2.11, 3.04, 8.89], [2.1, 11.82, 9.13], [0.0, 0.19, 11.42], [8.41, 2.92, 11.34], [2.1, 2.97, 13.37], [2.1, 0.0, 13.37], [0.0, 0.0, 15.47], [0.0, 2.97, 15.47], [2.1, 2.97, 17.57], [2.1, 0.0, 17.57], [0.0, 0.0, 19.68], [0.0, 2.97, 19.68], [2.1, 2.97, 21.78], [2.1, 0.0, 21.78], [0.02, 11.74, 23.7], [0.01, 3.04, 23.86], [2.22, 2.91, 25.92], [2.13, 0.15, 26.12], [8.03, 0.78, 29.18], [0.07, 3.08, 27.84], [0.0, 6.12, 7.3], [0.0, 8.83, 7.0], [2.11, 8.98, 8.89], [2.1, 5.88, 9.13], [0.0, 6.14, 11.42], [8.41, 8.86, 11.34], [2.1, 8.92, 13.37], [2.1, 5.94, 13.37], [0.0, 5.94, 15.47], [0.0, 8.92, 15.47], [2.1, 8.92, 17.57], [2.1, 5.94, 17.57], [0.0, 5.94, 19.68], [0.0, 8.92, 19.68], [2.1, 8.92, 21.78], [2.1, 5.94, 21.78], [0.03, 5.81, 23.7], [8.4, 8.99, 23.88], [2.19, 8.83, 26.11], [2.15, 6.06, 26.17], [8.08, 5.41, 29.15], [8.34, 9.07, 29.0], [4.21, 0.17, 7.3], [4.21, 2.89, 7.0], [6.31, 3.04, 8.89], [6.31, 11.82, 9.13], [4.21, 0.19, 11.42], [4.2, 2.92, 11.34], [6.31, 2.97, 13.37], [6.31, 0.0, 13.37], [4.2, 0.0, 15.47], [4.2, 2.97, 15.47], [6.31, 2.97, 17.57], [6.31, 0.0, 17.57], [4.2, 0.0, 19.68], [4.2, 2.97, 19.68], [6.31, 2.97, 21.78], [6.31, 0.0, 21.78], [4.2, 0.01, 24.04], [4.22, 3.07, 23.84], [6.29, 2.92, 25.92], [6.28, 0.14, 26.01], [4.28, 11.87, 27.84], [4.22, 3.14, 28.01], [4.21, 6.12, 7.3], [4.21, 8.83, 7.0], [6.31, 8.98, 8.89], [6.31, 5.88, 9.13], [4.21, 6.14, 11.42], [4.2, 8.86, 11.34], [6.31, 8.92, 13.37], [6.31, 5.94, 13.37], [4.2, 5.94, 15.47], [4.2, 8.92, 15.47], [6.31, 8.92, 17.57], [6.31, 5.94, 17.57], [4.2, 5.94, 19.68], [4.2, 8.92, 19.68], [6.31, 8.92, 21.78], [6.31, 5.94, 21.78], [4.21, 5.9, 24.02], [4.19, 9.02, 24.07], [6.25, 8.84, 26.04], [6.27, 6.05, 26.02], [4.3, 5.85, 27.88], [4.21, 9.11, 28.17], [0.57, 1.0, 50.6], [2.31, 3.0, 50.31], [6.69, 3.04, 50.47], [4.26, 5.04, 50.48], [2.54, 3.03, 47.76], [4.47, 5.02, 47.82], [0.24, 5.01, 47.85], [6.35, 3.04, 47.75], [4.58, 1.0, 44.96], [6.47, 3.08, 44.95], [2.26, 3.07, 44.95], [8.37, 5.14, 44.93], [6.65, 2.98, 42.17], [0.13, 5.06, 42.16], [4.33, 5.05, 42.15], [2.03, 3.16, 42.14], [0.31, 1.0, 39.38], [2.2, 3.08, 39.37], [6.4, 3.07, 39.36], [4.1, 5.14, 39.35], [2.38, 2.98, 36.58], [4.27, 5.06, 36.57], [0.06, 5.05, 36.57], [6.17, 3.16, 36.56], [4.4, 1.12, 33.84], [6.35, 3.12, 33.6], [2.08, 3.1, 33.55], [8.21, 5.1, 33.64], [6.23, 3.1, 30.94], [0.04, 1.07, 30.92], [3.88, 1.11, 31.25], [1.98, 3.08, 30.74], [0.57, 4.96, 50.6], [2.31, 6.96, 50.31], [6.69, 7.0, 50.47], [4.26, 9.0, 50.48], [2.54, 6.99, 47.76], [4.47, 8.99, 47.82], [0.24, 8.97, 47.85], [6.35, 7.0, 47.75], [4.58, 4.96, 44.96], [6.47, 7.04, 44.95], [2.26, 7.03, 44.95], [8.37, 9.11, 44.93], [6.65, 6.95, 42.17], [0.13, 9.02, 42.16], [4.33, 9.01, 42.15], [2.03, 7.12, 42.14], [0.31, 4.96, 39.38], [2.2, 7.04, 39.37], [6.4, 7.03, 39.36], [4.1, 9.11, 39.35], [2.38, 6.95, 36.58], [4.27, 9.02, 36.57], [0.06, 9.01, 36.57], [6.17, 7.12, 36.56], [4.4, 5.08, 33.83], [6.32, 7.06, 33.66], [2.11, 7.05, 33.57], [8.26, 9.02, 33.67], [6.2, 7.19, 30.97], [0.03, 5.11, 30.9], [3.88, 5.08, 31.24], [2.09, 7.13, 30.71], [0.57, 8.92, 50.6], [2.31, 10.93, 50.31], [6.69, 10.97, 50.47], [4.26, 1.08, 50.48], [2.54, 10.95, 47.76], [4.47, 1.06, 47.82], [0.24, 1.05, 47.85], [6.35, 10.97, 47.75], [4.58, 8.93, 44.96], [6.47, 11.0, 44.95], [2.26, 11.0, 44.95], [8.37, 1.18, 44.93], [6.65, 10.91, 42.17], [0.13, 1.1, 42.16], [4.33, 1.09, 42.15], [2.03, 11.09, 42.14], [0.31, 8.93, 39.38], [2.2, 11.0, 39.37], [6.4, 11.0, 39.36], [4.1, 1.18, 39.35], [2.38, 10.91, 36.58], [4.27, 1.1, 36.57], [0.06, 1.09, 36.57], [6.17, 11.09, 36.56], [4.42, 9.04, 33.93], [6.32, 11.06, 33.67], [2.11, 11.04, 33.58], [8.21, 1.09, 33.66], [6.19, 10.89, 31.01], [8.4, 9.04, 31.15], [3.93, 9.04, 31.39], [2.07, 10.96, 30.76]], "relaxed_positions_A": [[0.0, 0.17, 7.3], [0.0, 2.89, 7.0], [2.11, 3.04, 8.89], [2.1, 11.82, 9.13], [0.0, 0.19, 11.42], [8.41, 2.92, 11.34], [2.1, 2.97, 13.37], [2.1, 0.0, 13.37], [0.0, 0.0, 15.47], [0.0, 2.97, 15.47], [2.1, 2.97, 17.57], [2.1, 0.0, 17.57], [0.0, 0.0, 19.68], [0.0, 2.97, 19.68], [2.1, 2.97, 21.78], [2.1, 0.0, 21.78], [0.01, 11.7, 23.71], [0.0, 2.99, 23.87], [2.16, 2.83, 25.94], [2.12, 0.02, 26.06], [8.27, 0.71, 29.15], [-0.01, 3.08, 27.88], [0.0, 6.12, 7.3], [0.0, 8.83, 7.0], [2.11, 8.98, 8.89], [2.1, 5.88, 9.13], [0.0, 6.14, 11.42], [8.41, 8.86, 11.34], [2.1, 8.92, 13.37], [2.1, 5.94, 13.37], [0.0, 5.94, 15.47], [0.0, 8.92, 15.47], [2.1, 8.92, 17.57], [2.1, 5.94, 17.57], [0.0, 5.94, 19.68], [0.0, 8.92, 19.68], [2.1, 8.92, 21.78], [2.1, 5.94, 21.78], [0.02, 5.79, 23.73], [8.4, 8.92, 23.89], [2.24, 8.75, 26.04], [2.16, 5.96, 26.06], [8.31, 5.46, 29.14], [8.33, 9.05, 29.04], [4.21, 0.17, 7.3], [4.21, 2.89, 7.0], [6.31, 3.04, 8.89], [6.31, 11.82, 9.13], [4.21, 0.19, 11.42], [4.2, 2.92, 11.34], [6.31, 2.97, 13.37], [6.31, 0.0, 13.37], [4.2, 0.0, 15.47], [4.2, 2.97, 15.47], [6.31, 2.97, 17.57], [6.31, 0.0, 17.57], [4.2, 0.0, 19.68], [4.2, 2.97, 19.68], [6.31, 2.97, 21.78], [6.31, 0.0, 21.78], [4.2, -0.04, 24.05], [4.2, 3.0, 23.85], [6.26, 2.82, 25.91], [6.29, 0.02, 26.02], [4.24, 11.8, 27.81], [4.21, 3.02, 28.02], [4.21, 6.12, 7.3], [4.21, 8.83, 7.0], [6.31, 8.98, 8.89], [6.31, 5.88, 9.13], [4.21, 6.14, 11.42], [4.2, 8.86, 11.34], [6.31, 8.92, 13.37], [6.31, 5.94, 13.37], [4.2, 5.94, 15.47], [4.2, 8.92, 15.47], [6.31, 8.92, 17.57], [6.31, 5.94, 17.57], [4.2, 5.94, 19.68], [4.2, 8.92, 19.68], [6.31, 8.92, 21.78], [6.31, 5.94, 21.78], [4.2, 5.85, 24.03], [4.2, 8.95, 24.02], [6.18, 8.75, 26.02], [6.27, 5.96, 26.02], [4.27, 5.72, 27.87], [4.2, 9.0, 28.1], [0.54, 0.98, 50.54], [2.28, 2.99, 50.26], [6.66, 3.03, 50.42], [4.23, 5.03, 50.42], [2.51, 3.01, 47.7], [4.44, 5.01, 47.77], [0.21, 5.0, 47.8], [6.32, 3.03, 47.7], [4.54, 0.99, 44.91], [6.44, 3.06, 44.9], [2.23, 3.06, 44.89], [8.33, 5.13, 44.88], [6.61, 2.97, 42.12], [0.1, 5.05, 42.1], [4.3, 5.04, 42.1], [2.0, 3.15, 42.09], [0.28, 0.99, 39.32], [2.17, 3.06, 39.31], [6.37, 3.06, 39.31], [4.07, 5.13, 39.29], [2.35, 2.97, 36.53], [4.24, 5.05, 36.52], [0.03, 5.04, 36.52], [6.14, 3.15, 36.5], [4.41, 1.14, 33.78], [6.35, 3.09, 33.69], [2.06, 3.07, 33.59], [8.22, 5.09, 33.63], [6.39, 3.1, 30.82], [-0.02, 1.08, 30.96], [3.89, 1.0, 31.23], [1.97, 3.08, 30.73], [0.54, 4.94, 50.54], [2.28, 6.95, 50.26], [6.66, 6.99, 50.42], [4.23, 8.99, 50.42], [2.51, 6.98, 47.7], [4.44, 8.97, 47.77], [0.21, 8.96, 47.8], [6.32, 6.99, 47.7], [4.54, 4.95, 44.91], [6.44, 7.03, 44.9], [2.23, 7.02, 44.89], [8.33, 9.09, 44.88], [6.61, 6.93, 42.12], [0.1, 9.01, 42.1], [4.3, 9.0, 42.1], [2.0, 7.11, 42.09], [0.28, 4.95, 39.32], [2.17, 7.03, 39.31], [6.37, 7.02, 39.31], [4.07, 9.09, 39.29], [2.35, 6.93, 36.53], [4.24, 9.01, 36.52], [0.03, 9.0, 36.52], [6.14, 7.11, 36.5], [4.41, 5.06, 33.78], [6.28, 7.04, 33.69], [2.09, 7.06, 33.6], [8.23, 9.02, 33.67], [6.22, 7.13, 30.93], [-0.03, 5.07, 30.96], [3.88, 5.11, 31.23], [2.08, 7.11, 30.77], [0.54, 8.91, 50.54], [2.28, 10.91, 50.26], [6.66, 10.95, 50.42], [4.23, 1.06, 50.42], [2.51, 10.94, 47.7], [4.44, 1.05, 47.77], [0.21, 1.03, 47.8], [6.32, 10.95, 47.7], [4.54, 8.91, 44.91], [6.44, 10.99, 44.9], [2.23, 10.98, 44.89], [8.33, 1.17, 44.88], [6.61, 10.9, 42.12], [0.1, 1.08, 42.1], [4.3, 1.07, 42.1], [2.0, 11.07, 42.09], [0.28, 8.91, 39.32], [2.17, 10.99, 39.31], [6.37, 10.98, 39.31], [4.07, 1.17, 39.29], [2.35, 10.9, 36.53], [4.24, 1.08, 36.52], [0.03, 1.07, 36.52], [6.14, 11.07, 36.5], [4.38, 9.03, 33.87], [6.29, 11.02, 33.69], [2.08, 10.98, 33.61], [8.22, 1.1, 33.64], [6.21, 10.93, 30.97], [8.37, 9.01, 31.16], [3.98, 9.04, 31.33], [2.06, 10.94, 30.81]], "largest_force_eV_per_A": 0.012}, "notes_on_the_results": {"warnings": ["The joined cell has rearranged, moving an atom of Ge in GeTe by 1.3 Å, and another search could end elsewhere."]}, "run_times": ["structure search with the learned potential PET-MAD and D3 (184 atoms): 420 s on 16 vCPUs (AMD EPYC).", "r²SCAN+rVV10 potentials and edges of a bulk crystal in our DFT code, 2 runs (2 to 4 atoms): 3 to 5 s each on 16 vCPUs (AMD EPYC).", "HSE06 band edges of a bulk crystal in our DFT code, 2 runs (2 to 4 atoms): 5 s each on 16 vCPUs (AMD EPYC).", "r²SCAN+rVV10 relaxation of a slab in our DFT code, 3 runs (88 to 184 atoms): 90 to 2,649 s each on 16 vCPUs (AMD EPYC, Intel Xeon).", "r²SCAN+rVV10 single point of a slab in our DFT code, 3 runs (88 to 184 atoms): 78 to 671 s each on 16 vCPUs (AMD EPYC, Intel Xeon)."]}